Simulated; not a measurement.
{"subject": "Diffusion of B in place of Si, with one Si vacancy, along the (112)[1-10] symmetric tilt boundary of WSi2 (C11b)", "series": ["Vacancies, alone or with a guest, diffusing along the (112)[1-10] symmetric tilt boundary of WSi2 (C11b), in which the moving element changes", "Diffusion of B in place of Si, with one Si vacancy, along grain boundaries of WSi2 (C11b), in which the boundary changes"], "method": "Plane-wave PAW r²SCAN, at a cutoff of 330 eV, with no spin–orbit coupling, zero-point energy, tunnelling or entropy. The periodic cell has 168 sites and one defect, 9.1 Å from its images. Its size is fixed, as are the atoms at its second boundary, 14.1 Å away. The perfect crystal's cell has 81 sites, and meshes that are about as dense. A learned potential proposed the defect's forms and the hops between them, some of several atoms at once, within about 4.5 Å of the boundary. An optimiser of ours then relaxed on r²SCAN's forces the forms that might be lowest, and the forms and saddles of the lowest routes, aiming at 0.03 eV/Å, on 5 k-points and with a Gaussian smearing of 0.25 eV. Those runs had no spin. It passed by those of the host's hops that the potential, corrected by the case's DFT results, put about 0.3 eV or more under their route's top. Hops in which atoms pass from site to site in a ring round the cell, or that take an antisite about half its width from the rest of the defect, were left out. Each relaxed hop was traced from end to end, in steps that move no atom by more than about 1 Å, so a short one may have no points but its ends and its top. No frequencies were calculated. Each energy is a single point on 24 k-points, with a search for lower electronic states, extrapolated from a smearing of 0.15 eV. There the program solves a few k-points and interpolates to the rest, and the search's trials take a coarser mesh. The other methods are such single points on r²SCAN's deciding structures, on 24 k-points, scaled to their own volume of WSi2: PBEsol (330 eV, lengths × 0.9988) and RPBE (330 eV, lengths × 1.011). Lengths, charges and moments are r²SCAN's. A route is a chain of hops that carries B on without end, at least partly along the named direction, and its migration barrier is its highest point over that defect's lowest form. A guest and its vacancy or extra atom travel together, within about half the cell's width, so routes on which they part are left out. Of the host's atoms only Si was sent from site to site, so forms and routes with antisites weren't sought, though any that turned up count. They could raise or lower the barrier. Each migration barrier counts from the lowest state in its own cell, so where the boundary binds the mover it can have a higher one than the crystal and still carry more.", "known_errors": "In random cases without a gap, a second search, twice as hard and on another potential, changed the easiest direction's value by 0.03 eV on average (2% of the mean value), and by over 0.1 eV in 4 of 32, and the other direction's by 0.02 eV on average (1% of the mean value), and by over 0.1 eV in 3 of 32. In tests, mostly of metals' grain boundaries, a new search in a cell of about twice the area changed the easiest direction's value by 0.15 eV on average (8% of the mean value), and by over 0.1 eV in 7 of 12, and the other direction's by 0.13 eV on average (6% of the mean value), and by over 0.1 eV in 3 of 11. One ordered boundary or interface at 0 K isn't a real one, which is more disordered and has many routes. In MoSi2 and WSi2 a defect's energy can converge slowly with the cell's size. So a weak binding's sign may differ at a lower coverage. For Si sites at this twin the two cells' errors mostly cancel, so the perfect crystal's usual cell is kept. ", "lab_check": "Too few measurements could be compared to pass or fail our migration barriers in conducting compounds. The mean error of r²SCAN was 1.56 eV for 3 loosely measured activation energies of guests in films of TiN (205% of their size, with all of ours too high). Such measurements disagree widely, and a film may have open gaps between its grains.", "clean_boundary": {"method": "r²SCAN", "crystal": "C11b", "disorientation_deg": 60.27, "energy_J_m2": 1.663, "excess_volume_A": 0.39, "work_of_separation_J_m2": 3.43, "roomiest_hole_radius_A": 2.3, "roomiest_hole_radius_in_the_bulk_A": 1.74, "repeat_in_coincidence_cells": 1, "found_by": "A search of 8,055 trials on interatomic potentials, ranked by the learned PET-MAD, varied the grains' slide, the boundary's number of atoms and its repeat, at the crystal's composition. r²SCAN relaxed the lowest candidates, and this is the lowest of those that ended soundly, or the simplest that ties with it. Another form lies within 3% of its energy."}, "in_the_perfect_crystal": [{"defect": "B in place of Si, with one Si vacancy", "searched": {"PET-MAD": {"starts": 42, "forms": 13, "paths": 46}, "r²SCAN": {"forms": 11, "paths": 2, "further_tops_looked_at": 6}}, "forms": [{"form": "A", "B": {"neighbours_A": {"W": [2.38, 2.51, 2.51, 2.57, 2.77], "Si": [2.41, 2.59, 2.62, 2.62, 2.67]}, "next_atom_beyond_those_A": 3.17, "Voronoi_volume_A3": 12.7, "from_the_nearest_Si_site_A": 0.16, "Bader_charge_e": -0.57}, "emptiest_Si_site_before_it_was_emptied": {"neighbours_A": {"Si": [2.58, 2.63, 2.63, 2.63, 2.63, 3.21, 3.21, 3.21, 3.21], "W": [2.61, 2.61, 2.61, 2.61, 2.61]}, "next_atom_beyond_those_A": 4.12, "Voronoi_volume_A3": 13.4}, "nearest_atom_to_that_site_now_A": 2.45, "B_to_that_A": 5.1, "over_the_lowest_form_eV": {"r²SCAN": 0.0}}, {"form": "B", "B": {"neighbours_A": {"W": [2.27, 2.27, 2.28, 2.28]}, "next_atom_beyond_those_A": 3.34, "Voronoi_volume_A3": 15.8, "from_the_nearest_Si_site_A": 1.29, "Bader_charge_e": -0.66}, "emptiest_Si_site_before_it_was_emptied": {"neighbours_A": {"Si": [2.58, 2.63, 2.63, 2.63, 2.63, 3.21, 3.21, 3.21, 3.21], "W": [2.61, 2.61, 2.61, 2.61, 2.61]}, "next_atom_beyond_those_A": 4.12, "Voronoi_volume_A3": 13.4}, "nearest_atom_to_that_site_now_A": 1.29, "B_to_that_A": 1.29, "over_the_lowest_form_eV": {"r²SCAN": 0.0}}, {"form": "C", "B": {"neighbours_A": {"Si": [2.4, 2.62, 2.63, 2.63, 2.63], "W": [2.5, 2.5, 2.51, 2.51, 2.76]}, "next_atom_beyond_those_A": 3.2, "Voronoi_volume_A3": 12.7, "from_the_nearest_Si_site_A": 0.15, "Bader_charge_e": -0.56}, "emptiest_Si_site_before_it_was_emptied": {"neighbours_A": {"Si": [2.58, 2.63, 2.63, 2.63, 2.63, 3.21, 3.21, 3.21, 3.21], "W": [2.61, 2.61, 2.61, 2.61, 2.61]}, "next_atom_beyond_those_A": 4.12, "Voronoi_volume_A3": 13.4}, "nearest_atom_to_that_site_now_A": 2.44, "B_to_that_A": 6.31, "over_the_lowest_form_eV": {"r²SCAN": 0.04}}, {"form": "D", "B": {"neighbours_A": {"Si": [2.41, 2.47, 2.47, 2.71, 2.71], "W": [2.44, 2.44, 2.63, 2.63, 2.75]}, "next_atom_beyond_those_A": 3.2, "Voronoi_volume_A3": 12.8, "from_the_nearest_Si_site_A": 0.2, "Bader_charge_e": -0.6}, "emptiest_Si_site_before_it_was_emptied": {"neighbours_A": {"Si": [2.58, 2.63, 2.63, 2.63, 2.63, 3.21, 3.21, 3.21, 3.21], "W": [2.61, 2.61, 2.61, 2.61, 2.61]}, "next_atom_beyond_those_A": 4.12, "Voronoi_volume_A3": 13.4}, "nearest_atom_to_that_site_now_A": 2.44, "B_to_that_A": 3.06, "over_the_lowest_form_eV": {"r²SCAN": 0.13}}, {"form": "E", "B": {"neighbours_A": {"Si": [2.09, 2.09], "W": [2.36, 2.36]}, "next_atom_beyond_those_A": 2.76, "Voronoi_volume_A3": 15.1, "from_the_nearest_Si_site_A": 1.49, "Bader_charge_e": -0.95}, "emptiest_Si_site_before_it_was_emptied": {"neighbours_A": {"Si": [2.58, 2.63, 2.63, 2.63, 2.63, 3.21, 3.21, 3.21, 3.21], "W": [2.61, 2.61, 2.61, 2.61, 2.61]}, "next_atom_beyond_those_A": 4.12, "Voronoi_volume_A3": 13.4}, "nearest_atom_to_that_site_now_A": 1.49, "B_to_that_A": 1.49, "over_the_lowest_form_eV": {"r²SCAN": 0.16}}, {"form": "F", "B": {"neighbours_A": {"Si": [2.43, 2.54, 2.54, 2.55], "W": [2.46, 2.52, 2.52, 2.62, 2.75]}, "next_atom_beyond_those_A": 3.16, "Voronoi_volume_A3": 13.7, "from_the_nearest_Si_site_A": 0.14, "Bader_charge_e": -0.57}, "emptiest_Si_site_before_it_was_emptied": {"neighbours_A": {"Si": [2.58, 2.63, 2.63, 2.63, 2.63, 3.21, 3.21, 3.21, 3.21], "W": [2.61, 2.61, 2.61, 2.61, 2.61]}, "next_atom_beyond_those_A": 4.12, "Voronoi_volume_A3": 13.4}, "nearest_atom_to_that_site_now_A": 2.44, "B_to_that_A": 2.76, "over_the_lowest_form_eV": {"r²SCAN": 0.32}}], "main_hops": [{"hop": 1, "between_forms": ["F", "E"], "atoms_that_move_A": [["B", 1.6]], "B_at_the_top": {"neighbours_A": {"W": [2.25, 2.38, 2.8], "Si": [2.38, 2.51, 2.62, 2.77]}, "next_atom_beyond_those_A": 2.91, "Voronoi_volume_A3": 15.1, "Bader_charge_e": -0.42}, "top": "A saddle that converged only to 0.21 eV/Å.", "top_over_its_two_ends_eV": {"r²SCAN": [0.08, 0.24]}, "top_over_the_lowest_form_eV": {"r²SCAN": 0.4}}, {"hop": 2, "between_forms": ["D", "F"], "atoms_that_move_A": [["Si", 2.33]], "Si_at_the_top": {"neighbours_A": {"W": [2.36, 2.44, 2.69], "Si": [2.38, 2.75, 2.88], "B": [2.58]}, "next_atom_beyond_those_A": 3.0, "Voronoi_volume_A3": 16.1, "Bader_charge_e": 0.11}, "top_over_its_two_ends_eV": {"r²SCAN": [0.57, 0.38]}, "top_over_the_lowest_form_eV": {"r²SCAN": 0.7}}], "lowest_route_in_any_direction": {"hops_in_a_repeat": 12, "repeat_A": 4.54, "highest_hop": 2, "migration_barrier_eV": {"r²SCAN": 0.7, "PBEsol": 0.69, "RPBE": 0.64}}}], "structures": {"of": "B in place of Si, with one Si vacancy, at the boundary, relaxed in r²SCAN", "cell_A": [[9.0838, 0.0, 0.0], [4.5419, 9.0292, 0.0], [0.0, 0.0, 28.2656]], "boundary_at_z_A": 14.13, "symbols": "W W W W Si Si Si Si Si Si Si Si Si Si Si Si Si Si Si Si W W W W W W W W W W W W W W W W W W W W W W W W W W W W W W W W W W W W W W W W W W W W W W W W W W W W Si Si Si Si Si Si Si Si Si Si Si Si Si Si Si Si Si Si Si Si Si Si Si Si Si Si Si Si Si Si Si Si Si Si Si Si Si Si Si Si Si Si Si Si Si Si Si Si Si Si Si Si Si Si Si Si Si Si Si Si Si Si Si Si Si Si Si Si Si Si Si Si Si Si Si Si Si Si Si Si Si Si Si Si Si Si Si Si Si Si Si Si Si Si B", "lowest_form_A": [[1.14, 0.5, 0.0], [5.68, 0.5, 0.0], [5.68, 5.01, 0.0], [10.22, 5.01, 0.0], [3.41, 3.99, 1.12], [1.14, 2.72, 1.34], [1.14, 2.72, 26.92], [3.41, 3.99, 27.15], [7.95, 3.99, 1.12], [5.68, 2.72, 1.34], [5.68, 2.72, 26.92], [7.95, 3.99, 27.15], [7.95, 8.51, 1.12], [5.68, 7.23, 1.34], [5.68, 7.23, 26.92], [7.95, 8.51, 27.15], [12.49, 8.51, 1.12], [10.22, 7.23, 1.34], [10.22, 7.23, 26.92], [12.49, 8.51, 27.15], [3.4, 1.68, 2.23], [1.14, 2.81, 4.14], [3.41, 3.95, 6.15], [1.13, 0.56, 8.12], [3.41, 1.7, 10.09], [1.13, 2.85, 11.98], [3.45, 3.92, 14.13], [1.13, 2.81, 16.25], [3.4, 1.69, 18.18], [1.13, 0.56, 20.15], [3.41, 3.94, 22.12], [1.14, 2.81, 24.13], [3.4, 1.68, 26.03], [7.95, 1.68, 2.23], [5.68, 2.81, 4.13], [7.95, 3.95, 6.15], [5.68, 0.57, 8.07], [7.94, 1.7, 10.09], [5.68, 2.8, 12.02], [7.9, 3.92, 14.13], [5.68, 2.79, 16.25], [7.95, 1.69, 18.18], [5.68, 0.56, 20.19], [7.95, 3.94, 22.12], [5.68, 2.81, 24.13], [7.95, 1.68, 26.03], [7.95, 6.19, 2.23], [5.68, 7.33, 4.14], [7.94, 8.47, 6.15], [5.68, 5.09, 8.12], [7.95, 6.22, 10.09], [5.68, 7.33, 12.07], [8.06, 8.46, 14.15], [5.68, 7.35, 16.18], [7.95, 6.21, 18.18], [5.68, 5.08, 20.15], [7.94, 8.46, 22.12], [5.68, 7.32, 24.13], [7.95, 6.19, 26.03], [12.49, 6.19, 2.23], [10.22, 7.33, 4.13], [12.49, 8.47, 6.15], [10.22, 5.08, 8.07], [12.48, 6.22, 10.09], [10.22, 7.32, 11.95], [12.38, 8.46, 14.15], [10.22, 7.31, 16.32], [12.48, 6.21, 18.18], [10.22, 5.07, 20.19], [12.49, 8.46, 22.12], [10.22, 7.32, 24.14], [12.49, 6.19, 26.03], [1.14, 0.55, 2.8], [3.41, 3.94, 3.58], [3.4, 1.69, 4.8], [1.14, 0.55, 5.49], [1.14, 2.82, 6.78], [3.4, 1.69, 7.48], [3.41, 3.97, 8.79], [1.13, 2.81, 9.45], [1.13, 0.57, 10.82], [3.44, 3.97, 11.46], [3.28, 1.69, 12.83], [1.13, 0.49, 14.38], [3.33, 1.7, 15.44], [3.44, 3.96, 16.8], [1.13, 0.55, 17.47], [1.13, 2.8, 18.81], [3.41, 3.96, 19.48], [3.4, 1.68, 20.79], [1.14, 2.82, 21.49], [1.14, 0.54, 22.78], [3.4, 1.68, 23.47], [3.41, 3.94, 24.68], [1.14, 0.54, 25.47], [5.68, 0.55, 2.79], [7.95, 3.94, 3.58], [7.95, 1.69, 4.8], [5.68, 0.55, 5.47], [5.68, 2.83, 6.78], [7.95, 1.69, 7.48], [7.94, 3.97, 8.79], [5.68, 2.85, 9.44], [5.68, 0.58, 10.65], [7.91, 3.97, 11.46], [8.07, 1.69, 12.83], [5.68, 0.5, 13.02], [5.68, 0.48, 15.25], [8.02, 1.7, 15.44], [7.91, 3.96, 16.8], [5.68, 0.58, 17.62], [5.68, 2.84, 18.83], [7.94, 3.96, 19.48], [7.95, 1.68, 20.79], [5.68, 2.82, 21.49], [5.68, 0.55, 22.8], [7.95, 1.68, 23.47], [7.95, 3.94, 24.68], [5.68, 0.54, 25.47], [5.68, 5.06, 2.8], [7.95, 8.46, 3.58], [7.95, 6.2, 4.8], [5.68, 5.07, 5.49], [5.68, 7.34, 6.79], [7.94, 6.21, 7.47], [7.94, 8.48, 8.8], [5.68, 7.33, 9.49], [5.68, 5.13, 10.85], [7.92, 8.48, 11.49], [7.93, 6.26, 12.8], [5.68, 5.66, 14.13], [7.93, 6.25, 15.46], [7.93, 8.47, 16.8], [5.68, 5.12, 17.42], [5.68, 7.32, 18.77], [7.94, 8.47, 19.48], [7.94, 6.2, 20.79], [5.68, 7.34, 21.48], [5.68, 5.06, 22.78], [7.95, 6.2, 23.47], [7.95, 8.46, 24.68], [5.68, 5.06, 25.47], [10.22, 5.06, 2.79], [12.49, 8.46, 3.58], [12.49, 6.2, 4.8], [10.22, 5.06, 5.47], [10.22, 7.34, 6.77], [12.49, 6.21, 7.47], [12.5, 8.48, 8.8], [10.22, 7.34, 9.42], [10.22, 5.05, 10.62], [12.52, 8.48, 11.49], [12.5, 6.26, 12.8], [10.22, 5.04, 13.02], [10.22, 5.02, 15.24], [12.5, 6.25, 15.46], [12.51, 8.47, 16.8], [10.22, 5.05, 17.64], [10.22, 7.33, 18.85], [12.5, 8.47, 19.48], [12.49, 6.2, 20.79], [10.22, 7.34, 21.5], [10.22, 5.06, 22.8], [12.49, 6.2, 23.47], [12.49, 8.46, 24.68], [10.22, 5.06, 25.47], [5.68, 3.57, 14.13]], "top_of_the_easiest_route_A": [[1.14, 0.5, 0.0], [5.68, 0.5, 0.0], [5.68, 5.01, 0.0], [10.22, 5.01, 0.0], [3.41, 3.99, 1.12], [1.14, 2.72, 1.34], [1.14, 2.72, 26.92], [3.41, 3.99, 27.15], [7.95, 3.99, 1.12], [5.68, 2.72, 1.34], [5.68, 2.72, 26.92], [7.95, 3.99, 27.15], [7.95, 8.51, 1.12], [5.68, 7.23, 1.34], [5.68, 7.23, 26.92], [7.95, 8.51, 27.15], [12.49, 8.51, 1.12], [10.22, 7.23, 1.34], [10.22, 7.23, 26.92], [12.49, 8.51, 27.15], [3.41, 1.67, 2.23], [1.14, 2.79, 4.13], [3.41, 3.92, 6.14], [1.14, 0.54, 8.08], [3.41, 1.66, 10.08], [1.14, 2.82, 12.05], [3.29, 3.91, 14.11], [1.13, 2.87, 16.27], [3.4, 1.74, 18.2], [1.13, 0.59, 20.2], [3.4, 3.97, 22.12], [1.13, 2.82, 24.14], [3.4, 1.68, 26.04], [7.95, 1.67, 2.23], [5.68, 2.8, 4.12], [7.95, 3.92, 6.14], [5.68, 0.54, 8.06], [7.95, 1.66, 10.07], [5.68, 2.79, 11.98], [8.06, 3.93, 14.09], [5.64, 2.81, 16.32], [7.94, 1.74, 18.2], [5.67, 0.59, 20.2], [7.94, 3.97, 22.12], [5.68, 2.82, 24.14], [7.95, 1.68, 26.04], [7.95, 6.19, 2.23], [5.68, 7.31, 4.12], [7.95, 8.44, 6.14], [5.68, 5.04, 8.08], [7.96, 6.17, 10.08], [5.67, 7.19, 11.88], [8.17, 8.42, 14.12], [5.68, 7.47, 16.26], [7.94, 6.25, 18.17], [5.67, 5.11, 20.17], [7.95, 8.48, 22.12], [5.68, 7.34, 24.14], [7.95, 6.2, 26.04], [12.49, 6.19, 2.23], [10.22, 7.31, 4.13], [12.49, 8.44, 6.14], [10.22, 5.05, 8.1], [12.48, 6.17, 10.07], [10.23, 7.32, 12.0], [12.42, 8.45, 14.13], [10.23, 7.36, 16.26], [12.49, 6.25, 18.18], [10.22, 5.11, 20.17], [12.49, 8.48, 22.13], [10.22, 7.34, 24.14], [12.49, 6.2, 26.04], [1.14, 0.54, 2.79], [3.41, 3.93, 3.58], [3.41, 1.67, 4.79], [1.14, 0.53, 5.48], [1.14, 2.8, 6.78], [3.41, 1.66, 7.46], [3.41, 3.93, 8.78], [1.14, 2.78, 9.45], [1.14, 0.57, 10.86], [3.39, 3.93, 11.46], [3.41, 1.68, 12.81], [0.74, 0.76, 15.35], [3.4, 1.74, 15.47], [3.41, 4.02, 16.75], [1.18, 0.61, 17.65], [1.13, 2.88, 18.84], [3.4, 4.0, 19.47], [3.4, 1.72, 20.81], [1.13, 2.85, 21.5], [1.13, 0.57, 22.81], [3.4, 1.7, 23.48], [3.4, 3.95, 24.69], [1.13, 0.55, 25.48], [5.68, 0.54, 2.79], [7.95, 3.93, 3.58], [7.95, 1.67, 4.79], [5.68, 0.53, 5.46], [5.68, 2.8, 6.76], [7.96, 1.66, 7.46], [7.96, 3.93, 8.78], [5.68, 2.79, 9.43], [5.68, 0.53, 10.62], [7.97, 3.94, 11.45], [7.95, 1.71, 12.77], [5.72, 0.51, 13.01], [5.66, 0.54, 15.26], [7.78, 1.85, 15.47], [7.92, 4.03, 16.76], [5.67, 0.62, 17.64], [5.68, 2.88, 18.83], [7.94, 4.0, 19.47], [7.94, 1.72, 20.81], [5.67, 2.85, 21.5], [5.68, 0.57, 22.8], [7.94, 1.7, 23.48], [7.95, 3.95, 24.69], [5.68, 0.55, 25.48], [5.68, 5.05, 2.79], [7.95, 8.45, 3.58], [7.95, 6.18, 4.79], [5.68, 5.04, 5.47], [5.68, 7.32, 6.76], [7.95, 6.17, 7.46], [7.95, 8.45, 8.77], [5.68, 7.31, 9.38], [5.68, 5.0, 10.73], [7.95, 8.43, 11.4], [8.0, 6.18, 12.77], [5.67, 4.95, 13.48], [7.88, 6.21, 15.46], [7.96, 8.5, 16.83], [5.66, 5.16, 17.41], [5.67, 7.35, 18.84], [7.95, 8.51, 19.5], [7.94, 6.22, 20.8], [5.68, 7.36, 21.5], [5.68, 5.08, 22.79], [7.95, 6.22, 23.47], [7.95, 8.47, 24.69], [5.68, 5.07, 25.47], [10.22, 5.05, 2.79], [12.49, 8.44, 3.58], [12.49, 6.18, 4.79], [10.22, 5.04, 5.47], [10.22, 7.31, 6.77], [12.49, 6.17, 7.46], [12.5, 8.45, 8.77], [10.22, 7.29, 9.43], [10.22, 5.03, 10.78], [12.51, 8.43, 11.4], [12.46, 6.18, 12.78], [10.22, 5.78, 14.16], [12.56, 6.21, 15.45], [14.89, 8.42, 13.79], [12.46, 8.49, 16.89], [10.22, 5.13, 17.49], [10.22, 7.35, 18.83], [12.49, 8.51, 19.51], [12.49, 6.22, 20.8], [10.22, 7.36, 21.5], [10.22, 5.08, 22.79], [12.49, 6.22, 23.48], [12.49, 8.47, 24.69], [10.22, 5.07, 25.47], [1.14, 3.71, 14.13]]}, "run_times": ["search for forms and paths on the learned potential PET-MAD, 2 runs (167 atoms): 1,542 to 7,907 s each on 16 vCPUs (AMD EPYC).", "r²SCAN relaxations of forms, paths and saddles in the DFT code, 123 runs (80 to 167 atoms): 43 to 8,035 s each on 8 vCPUs (AMD EPYC, AMD EPYC 9755, AMD EPYC 9845, Intel Xeon).", "search for forms and paths on the learned potential PET-MAD, 32 runs (80 to 167 atoms): 52 to 2,858 s each on 8 vCPUs (AMD EPYC, AMD EPYC 9755, Intel Xeon).", "r²SCAN relaxations of forms, paths and saddles in the DFT code (167 atoms): 8,130 s on 32 vCPUs (AMD EPYC 9755).", "r²SCAN single point, with a search for lower electronic states, in the DFT code, 8 runs (167 atoms): 32 to 54 s each on one H100.", "PBEsol stresses of the perfect crystal, for its lattice, in the DFT code (3 atoms): 22 s on 16 vCPUs (AMD EPYC).", "PBEsol single point, with a search for lower electronic states, in the DFT code, 3 runs (167 atoms): 22 to 27 s each on one H100.", "RPBE stresses of the perfect crystal, for its lattice, in the DFT code (3 atoms): 25 s on 16 vCPUs (AMD EPYC).", "RPBE single point, with a search for lower electronic states, in the DFT code, 3 runs (167 atoms): 22 to 25 s each on one H100.", "r²SCAN single point, with a search for lower electronic states, in the DFT code (168 atoms): 41 s on one H200.", "PBEsol single point, with a search for lower electronic states, in the DFT code (168 atoms): 23 s on one H200.", "RPBE single point, with a search for lower electronic states, in the DFT code (168 atoms): 29 s on one H200.", "r²SCAN single point, with a search for lower electronic states, in the DFT code, 9 runs (80 to 81 atoms): 151 to 387 s each on 8 vCPUs (AMD EPYC, Intel Xeon).", "PBEsol single point, with a search for lower electronic states, in the DFT code, 4 runs (80 to 81 atoms): 87 to 500 s each on 8 vCPUs (AMD EPYC, Intel Xeon).", "RPBE single point, with a search for lower electronic states, in the DFT code, 4 runs (80 to 81 atoms): 119 to 192 s each on 8 vCPUs (AMD EPYC, Intel Xeon)."]}